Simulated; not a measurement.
{"formula": "Cs5Re3S7", "space_group": "Cm", "property": "Bader charges", "method": {"name": "r²SCAN+rVV10, with Bader's analysis of the density", "program": "our DFT code", "known_error": "In our tests on over 100 crystals, our DFT code's and VASP's mean charges of an element differed by 0.01 e in the median, and by about 0.3 e at most, in perchlorates, where our DFT code's match a calculation with all the electrons."}, "notes": ["Sites are numbered by element in the order of the structure's list, and are given only where an element's atoms differ by 0.05 e or more.", "A Bader charge is not an oxidation state: in a salt it's usually smaller, and in an alloy it also counts how the atoms share the space.", "Our own script averages the atoms' charges, and gives any maximum of the density on a bond between two like atoms of a non-metal or metalloid to those atoms.", "The values leave out spin–orbit coupling.", "The remaining notes are on the crystal's structure and ground state.", "The gap in r²SCAN+rVV10 is typically 20 to 30% too narrow, by our tests."], "structure": {"cell": {"a": 18.668, "b": 10.921, "c": 10.875, "beta": 124.47}, "sites": [["Cs", "2a", 0, 0, 0], ["Cs", "2a", 0.0009, 0, 0.5882], ["Cs", "2a", 0.141, 0, 0.4422], ["Cs", "2a", 0.4749, 0, 0.9798], ["Cs", "4b", 0.1615, 0.286, 0.1604], ["Cs", "4b", 0.2927, 0.2814, 0.5847], ["Cs", "4b", 0.2911, 0.2674, -0.0008], ["Re", "2a", 0.3865, 0, 0.3941], ["Re", "2a", 0.6281, 0, 0.6313], ["Re", "4b", 0.0082, 0.38, 0.3918], ["Re", "4b", 0.0068, 0.3801, 0.6337], ["S", "2a", 0.2286, 0, 0.2401], ["S", "2a", 0.3928, 0, 0.621], ["S", "2a", 0.3957, 0, 0.1835], ["S", "2a", 0.6206, 0, 0.4], ["S", "2a", 0.6183, 0, 0.8447], ["S", "2a", 0.7856, 0, 0.7888], ["S", "4b", 0.0087, 0.2308, 0.8002], ["S", "4b", 0.0102, 0.2286, 0.2304], ["S", "4b", 0.1176, 0.2772, 0.6212], ["S", "4b", 0.3965, 0.2227, 0.4025]], "relaxed_in": "r²SCAN+rVV10", "starting_structure": "a guess, made by putting other elements into another crystal's structure, and relaxing or resizing it with learned potentials"}, "values": {"mean_charges_e": {"Cs": 0.79, "Re": 1.0, "S": -0.99}, "charges_of_unlike_sites_e": {"S1": -1.15, "S2": -0.87, "S3": -0.85, "S4": -0.87, "S5": -0.85, "S6": -1.16, "S7": -1.16, "S8": -1.16, "S9": -0.86, "S10": -0.87}, "mean_basin_volumes_Å3": {"Cs": 37.2, "Re": 13.3, "S": 30.0}}, "ground_state": {"method": "r²SCAN+rVV10", "program": "our DFT code", "energy_above_hull_meV_per_atom": 0, "magnetic_order": "none"}, "notes_on_the_results": {"notes": ["The basins leave out 5% of the cell, where the density is under 0.001 electrons per bohr³."]}, "run_times": {"this_property": ["Our DFT code, r²SCAN+rVV10 single point with Bader charges (30 atoms, 48 k-points): 98 s on 16 vCPUs (Intel Xeon)."]}}